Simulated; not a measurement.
{"material": "R3c LiNbO₃(11-20) on C2/m Zn₂V₂O₇(111)", "family": "junctions of semiconductors and insulators", "design": {"substrate": "Zn2V2O7", "film": "LiNbO3", "fit": 1}, "method": "One abrupt interface between two stoichiometric slabs in vacuum, at 0 K, with the film strained to the substrate. Indices are on the axes of each space group's standard setting. Each crystal was relaxed beforehand in r²SCAN+rVV10 in VASP. The learned potential PET-MAD ranked its faces and endings, and with D3 chose the arrangement, and but for magnetic metals and some other magnets set the film's thinning and inner displacements and each slab's far face, which DFT holds as they are. r²SCAN+rVV10 in our DFT code (PAW, 480 eV, dipole correction) relaxed up to 6 Å on each side of the interface, and the same atoms of each slab alone, for up to three pairs of endings. The values are those of the pair with the highest work of separation less the cost of its two cuts, which is the potential's less what the bare slabs gain in DFT. Band edges are those of the unstrained bulk crystals in HSE06, plus any spin–orbit shift from r²SCAN in VASP, lined up by the atoms' potentials in each slab's middle, and followed to the interface along any field there.", "check_against_measurements": {"summary": "The valence offsets were compared with published measurements on 103 pairs, whatever face was measured, and the conduction offsets on 40, many of them derived from measured gaps. They were 0.91 and 0.93 eV off (root mean square). Half of the valence offsets were within 0.38 eV, but 19 missed by over 1 eV, and the worst by 3.9 eV. Sorted afterwards, those with a face that is said to be made neutral by a partly filled plane, or with a warning of a field, did no better than predicting no change, and those with a gap of over 6 eV were about 1.2 eV off. The work and the dipole are unchecked. About a fifth of the library was added after this comparison: most of its magnets, ordered alloys and semimetals, every crystal of over 24 atoms, and those with Pr, Nd or a noble gas.", "properties": {"valence offset": {"bar": "missed, with a mean error in a change of 0.92 eV, against a bar of 0.35 and 1.76 for predicting no change", "least_change_taken_as_resolved": "0.95 eV"}, "conduction offset": {"bar": "missed, with a mean error in a change of 0.70 eV, against a bar of 0.35 and 1.42 for predicting no change", "least_change_taken_as_resolved": "0.95 eV"}}}, "known_limit": "Our DFT code often warns that a k-mesh, which is shifted off Γ, lacks the crystal's symmetry. For 107 bulk crystals with that warning, the HSE06 gaps were within 0.1 eV of VASP's. Its effect on the slabs is untested.", "warnings": ["Nothing tests how far the two crystals would react in time, or whether this interface could be grown. Other faces, endings or oxygen contents can give very different values."], "caution": "Some of these results are doubtful; see the notes after them.", "substrate": {"formula": "Zn2V2O7", "space_group": "C2/m", "lattice_lengths_A": [6.448, 8.465, 4.968], "face": "(111)", "cells_in_the_ending": 1, "outer_planes_before_relaxing": "O, ZnVO at 0.5 Å, O at 0.8 Å, O at 1.1 Å", "on_the_relaxed_bare_face": "each element's outermost atom lies at a depth of 0.0 Å for O, 0.8 Å for Zn and 1.1 Å for V", "hse06_gap_eV": 3.45, "r2scan_rvv10_gap_without_spin_orbit_coupling_eV": 2.27, "spin_orbit_coupling_included": true, "bare_ionisation_energy_eV": 8.3, "bare_electron_affinity_eV": 4.85}, "film": {"formula": "LiNbO3", "space_group": "R3c", "lattice_lengths_A": [5.112, 5.112, 13.817], "face": "(11-20)", "cells_in_the_ending": 1, "outer_planes_before_relaxing": "O₂, O at 0.3 Å, Li₂Nb₂ at 1.0 Å, O₂ at 1.8 Å", "on_the_relaxed_bare_face": "each element's outermost atom lies at a depth of 0.0 Å for O, 0.8 Å for Li and 1.1 Å for Nb", "note": "The lattice lengths are the unstrained crystal's, and the bare levels the strained film's.", "hse06_gap_eV": 5.04, "r2scan_rvv10_gap_without_spin_orbit_coupling_eV": 4.02, "spin_orbit_coupling_included": true, "bare_ionisation_energy_eV": 8.73, "bare_electron_affinity_eV": 3.7}, "fit": "1 cell of LiNbO₃(11-20) on 1 of Zn₂V₂O₇(111), with [1-10-1] along [1-10], in 41.3 Å² and 146 atoms; the film is strained by +4.1% and −2.7% in the plane and −0.2% along its normal", "values": {"valence_offset_eV": -0.46, "conduction_offset_eV": 1.12, "work_of_separation_J_per_m2": 1.48, "shortest_distance_across_A": 1.97, "interface_dipole_eV": -0.03, "alignment": "straddling (type I), with the lower conduction edge in Zn₂V₂O₇ and the higher valence edge in Zn₂V₂O₇"}, "standard_errors": {}, "definitions": {"valence_offset_eV": "The film's valence edge less the substrate's.", "conduction_offset_eV": "The film's conduction edge less the substrate's.", "work_of_separation_J_per_m2": "The energy to part the interface into two relaxed slabs, with the film still strained.", "shortest_distance_across_A": "The shortest distance between an atom of the substrate and one of the film.", "interface_dipole_eV": "How far joining raises the film's levels against the substrate's, from where a common vacuum level puts them."}, "search": ["the learned potential PET-MAD, with D3's dispersion, relaxed 64 placings of 4 pairs of endings, and has a work of separation of 1.43 J/m² for this one", "Zn₂V₂O₇ ends, before relaxing and in one cell of its face, in O, ZnVO at 0.5 Å, O at 0.8 Å, O at 1.1 Å", "LiNbO₃ ends, before relaxing and in one cell of its face, in O₂, O at 0.3 Å, Li₂Nb₂ at 1.0 Å, O₂ at 1.8 Å"], "other_endings": ["in the same DFT with Zn₂V₂O₇ ending in O, ZnVO at 1.5 Å, O at 1.7 Å, O at 2.1 Å and LiNbO₃ ending in O, O at 0.7 Å, O at 1.0 Å, Li₂Nb₂ at 1.7 Å (the cut goes through a plane of O₃, and leaves it partly filled, with O), which ranks 0.06 J/m² behind: valence offset −0.50 eV, conduction offset +1.09 eV, dipole −0.04 eV and work of separation 1.36 J/m², with a bare ionisation energy of 8.86 eV for Zn₂V₂O₇, a bare ionisation energy of 9.31 eV for LiNbO₃ and O–Zn nearest across (its joined cell's furthest atom, of O, moved 1.68 Å; less sure, for a rearranged joined cell)", "in the same DFT with Zn₂V₂O₇ ending in O, ZnVO at 1.5 Å, O at 1.7 Å, O at 2.1 Å, which ranks 0.29 J/m² behind: valence offset −0.22 eV, conduction offset +1.36 eV, dipole −0.35 eV and work of separation 1.18 J/m², with a bare ionisation energy of 8.86 eV for Zn₂V₂O₇ and O–Zn nearest across (its joined cell's furthest atom, of O, moved 0.83 Å)"], "bonding": "shortest distance across 1.97 Å (O–Zn, the film's atom first); contacts within 1.17 times their covalent radii and 0.7 Å of both atoms' shortest: O–Zn 4.8 per nm² at 1.97–2.05 Å, Li–O 2.4 per nm² at 2.00 Å, Nb–O 4.8 per nm² at 2.10–2.17 Å", "structure": {"cell_A": [[5.321, 0.0, 0.0], [-0.684, 7.763, 0.0], [0.0, 0.0, 53.76]], "symbols": "O O Zn V O O O V Zn O O O O Zn V O O O V Zn O O O O Zn V O O O V Zn O O O O Zn V O O O V Zn O O O O Zn V O O O V Zn O O O O Zn V O O O V Zn O O O O O Li Li Nb Nb O O O O O O Li Li Nb Nb O O O O O O Li Li Nb Nb O O O O O O Li Li Nb Nb O O O O O O Li Li Nb Nb O O O O O O Li Li Nb Nb O O O O O O Li Li Nb Nb O O O O O O Li Li Nb Nb O O O", "substrate_atoms": 66, "positions_from_the_learned_potential_A": [[0.59, 5.95, 7.45], [2.26, 1.52, 8.01], [0.44, 7.74, 8.24], [0.06, 4.72, 8.5], [4.37, 5.54, 9.52], [4.46, 3.29, 7.99], [4.71, 0.61, 8.72], [3.66, 1.91, 8.85], [2.53, 5.83, 9.69], [1.42, 4.2, 9.42], [1.44, 7.36, 9.98], [3.33, 2.22, 10.55], [2.7, 5.2, 11.54], [1.71, 3.33, 11.29], [1.62, 0.02, 11.59], [0.76, 1.49, 11.64], [-0.23, 6.61, 12.02], [-0.07, 3.88, 12.15], [4.16, 5.14, 12.4], [4.25, 1.88, 12.45], [2.9, 0.0, 12.71], [2.9, 3.3, 13.08], [3.81, 5.58, 14.03], [4.49, 1.11, 14.4], [2.46, 7.06, 14.55], [2.42, 3.78, 14.7], [1.36, 5.1, 14.82], [1.4, 2.43, 15.15], [0.76, 7.52, 15.48], [0.38, 1.08, 15.6], [-0.34, 5.56, 15.74], [3.63, 3.75, 15.89], [3.63, 7.04, 16.27], [-0.1, 1.56, 17.21], [-0.1, 4.85, 17.59], [3.87, 3.04, 17.74], [3.15, 7.52, 17.88], [2.77, 1.08, 18.0], [2.13, 6.17, 18.33], [2.17, 3.5, 18.66], [1.11, 4.82, 18.78], [1.07, 1.54, 18.93], [4.36, 7.49, 19.08], [5.04, 3.02, 19.45], [0.63, 5.3, 20.4], [1.3, 0.67, 20.83], [4.56, 6.71, 20.95], [4.68, 3.4, 21.1], [3.61, 4.73, 21.27], [3.67, 1.96, 21.38], [2.79, 7.09, 21.89], [2.57, 0.77, 21.94], [1.82, 5.15, 22.06], [0.81, 3.28, 21.95], [0.3, 6.46, 22.87], [2.09, 1.28, 23.55], [1.9, 4.44, 23.99], [0.71, 2.6, 24.15], [-0.24, 7.0, 24.38], [4.86, 0.63, 24.1], [4.19, 5.69, 25.17], [4.31, 3.43, 23.64], [3.36, 4.14, 24.77], [3.23, 0.93, 25.14], [0.91, 7.37, 25.61], [3.13, 2.8, 25.88], [3.15, 2.63, 46.31], [0.33, 7.54, 46.24], [4.44, 5.16, 45.83], [1.19, 5.52, 45.42], [1.87, 1.44, 45.53], [4.31, 7.26, 45.08], [4.34, 3.4, 45.24], [4.77, 1.3, 44.63], [0.99, 3.59, 44.52], [2.47, 6.63, 44.45], [-0.12, 6.52, 43.6], [3.58, 3.67, 43.55], [2.14, 1.27, 43.41], [4.2, 1.68, 42.73], [3.83, 5.45, 42.68], [1.72, 3.39, 42.78], [1.53, 7.3, 42.82], [1.78, 5.13, 42.16], [3.25, 7.51, 41.89], [0.31, 2.63, 41.77], [2.98, 2.67, 41.21], [0.58, 7.5, 41.12], [4.46, 5.13, 40.87], [1.23, 5.53, 40.2], [1.57, 1.66, 40.23], [4.11, 7.28, 40.18], [4.45, 3.4, 40.25], [4.8, 1.25, 39.56], [0.94, 3.62, 39.32], [2.65, 6.52, 39.22], [-0.01, 6.53, 38.67], [3.6, 3.62, 38.56], [2.15, 1.24, 38.32], [4.23, 1.65, 37.65], [3.88, 5.54, 37.68], [1.79, 3.4, 37.63], [1.45, 7.28, 37.7], [1.8, 5.13, 37.01], [3.26, 7.5, 36.77], [0.33, 2.64, 36.67], [2.99, 2.64, 36.12], [0.6, 7.5, 36.01], [4.46, 5.13, 35.77], [1.23, 5.53, 35.1], [1.57, 1.66, 35.13], [4.11, 7.28, 35.08], [4.45, 3.4, 35.15], [4.8, 1.25, 34.46], [0.94, 3.62, 34.22], [2.65, 6.52, 34.12], [-0.01, 6.53, 33.57], [3.6, 3.62, 33.46], [2.15, 1.24, 33.22], [4.23, 1.65, 32.55], [3.88, 5.54, 32.58], [1.79, 3.4, 32.53], [1.45, 7.28, 32.6], [1.8, 5.13, 31.91], [3.26, 7.49, 31.68], [0.33, 2.66, 31.56], [2.97, 2.63, 31.04], [0.6, 7.5, 30.91], [4.43, 5.14, 30.64], [1.18, 5.5, 30.02], [1.52, 1.68, 30.05], [4.15, 7.27, 29.99], [4.41, 3.39, 30.05], [4.81, 1.25, 29.43], [0.9, 3.67, 29.1], [2.55, 6.61, 29.11], [-0.08, 6.55, 28.41], [3.6, 3.43, 28.37], [1.88, 1.29, 28.07], [4.56, 1.78, 27.43], [3.92, 6.0, 27.12], [1.76, 3.44, 27.43], [1.55, 7.33, 27.6], [2.04, 5.18, 26.89], [3.9, 0.06, 26.77], [0.54, 2.8, 26.18]], "relaxed_positions_A": [[0.59, 5.95, 7.45], [2.26, 1.52, 8.01], [0.44, 7.74, 8.24], [0.06, 4.72, 8.5], [4.37, 5.54, 9.52], [4.46, 3.29, 7.99], [4.71, 0.61, 8.72], [3.66, 1.91, 8.85], [2.53, 5.83, 9.69], [1.42, 4.2, 9.42], [1.44, 7.36, 9.98], [3.33, 2.22, 10.55], [2.7, 5.2, 11.54], [1.71, 3.33, 11.29], [1.62, 0.02, 11.59], [0.76, 1.49, 11.64], [-0.23, 6.61, 12.02], [-0.07, 3.88, 12.15], [4.16, 5.14, 12.4], [4.25, 1.88, 12.45], [2.9, 0.0, 12.71], [2.9, 3.3, 13.08], [3.81, 5.58, 14.03], [4.49, 1.11, 14.4], [2.46, 7.06, 14.55], [2.42, 3.78, 14.7], [1.36, 5.1, 14.82], [1.4, 2.43, 15.15], [0.76, 7.52, 15.48], [0.38, 1.08, 15.6], [-0.34, 5.56, 15.74], [3.63, 3.75, 15.89], [3.63, 7.04, 16.27], [-0.1, 1.56, 17.21], [-0.1, 4.85, 17.59], [3.87, 3.04, 17.74], [3.15, 7.52, 17.88], [2.77, 1.08, 18.0], [2.13, 6.17, 18.33], [2.17, 3.5, 18.66], [1.11, 4.82, 18.78], [1.07, 1.54, 18.93], [4.36, 7.49, 19.08], [5.04, 3.02, 19.45], [0.63, 5.3, 20.4], [1.31, 0.68, 20.81], [4.57, 6.71, 20.95], [4.69, 3.4, 21.11], [3.62, 4.73, 21.26], [3.68, 1.95, 21.38], [2.79, 7.08, 21.89], [2.57, 0.77, 21.93], [1.83, 5.15, 22.05], [0.82, 3.28, 21.94], [0.3, 6.47, 22.86], [2.08, 1.28, 23.54], [1.9, 4.45, 23.98], [0.71, 2.62, 24.14], [-0.24, 7.02, 24.36], [4.85, 0.65, 24.1], [4.18, 5.71, 25.15], [4.32, 3.46, 23.61], [3.36, 4.15, 24.75], [3.22, 0.93, 25.13], [0.93, 7.37, 25.59], [3.13, 2.82, 25.86], [3.15, 2.64, 46.32], [0.33, 7.54, 46.25], [4.44, 5.17, 45.84], [1.19, 5.52, 45.43], [1.87, 1.45, 45.54], [4.31, 7.26, 45.09], [4.34, 3.41, 45.25], [4.78, 1.31, 44.64], [0.99, 3.6, 44.53], [2.47, 6.63, 44.46], [-0.12, 6.53, 43.61], [3.59, 3.67, 43.56], [2.14, 1.28, 43.42], [4.2, 1.69, 42.74], [3.83, 5.46, 42.69], [1.72, 3.4, 42.79], [1.53, 7.31, 42.83], [1.78, 5.14, 42.17], [3.25, 7.52, 41.9], [0.31, 2.64, 41.78], [2.98, 2.68, 41.22], [0.58, 7.5, 41.13], [4.46, 5.13, 40.88], [1.23, 5.54, 40.22], [1.57, 1.66, 40.24], [4.11, 7.28, 40.19], [4.45, 3.4, 40.26], [4.8, 1.25, 39.57], [0.94, 3.62, 39.34], [2.65, 6.53, 39.23], [-0.01, 6.53, 38.68], [3.6, 3.63, 38.57], [2.15, 1.25, 38.33], [4.23, 1.66, 37.66], [3.88, 5.54, 37.69], [1.79, 3.4, 37.64], [1.45, 7.29, 37.71], [1.8, 5.13, 37.02], [3.26, 7.5, 36.78], [0.33, 2.65, 36.68], [2.99, 2.65, 36.13], [0.6, 7.51, 36.02], [4.46, 5.13, 35.78], [1.23, 5.54, 35.11], [1.57, 1.66, 35.14], [4.11, 7.28, 35.09], [4.45, 3.4, 35.16], [4.8, 1.25, 34.47], [0.94, 3.62, 34.23], [2.65, 6.53, 34.13], [-0.01, 6.53, 33.58], [3.6, 3.63, 33.47], [2.15, 1.25, 33.23], [4.23, 1.66, 32.56], [3.88, 5.54, 32.59], [1.79, 3.4, 32.54], [1.45, 7.29, 32.61], [1.8, 5.13, 31.92], [3.26, 7.49, 31.68], [0.32, 2.67, 31.57], [2.97, 2.64, 31.03], [0.6, 7.5, 30.91], [4.42, 5.14, 30.63], [1.19, 5.5, 30.03], [1.53, 1.69, 30.04], [4.15, 7.28, 29.99], [4.42, 3.39, 30.04], [4.81, 1.26, 29.44], [0.9, 3.68, 29.09], [2.54, 6.62, 29.1], [-0.08, 6.57, 28.4], [3.61, 3.43, 28.35], [1.87, 1.31, 28.04], [4.58, 1.79, 27.42], [3.93, 6.0, 27.12], [1.77, 3.45, 27.42], [1.56, 7.33, 27.59], [2.06, 5.19, 26.88], [3.9, 0.07, 26.76], [0.54, 2.83, 26.16]], "largest_force_eV_per_A": 0.015}, "notes_on_the_results": {"warnings": ["The joined cell has rearranged, moving an atom of O in Zn₂V₂O₇ by 1.4 Å, and another search could end elsewhere.", "Alone, the slab of Zn₂V₂O₇ has rearranged, moving an atom of O by 1.3 Å, much as in the joined cell. Its bare levels are that slab's, and the work is measured against it."]}, "run_times": ["structure search with the learned potential PET-MAD and D3 (146 atoms): 483 s on 16 vCPUs (Intel Xeon).", "r²SCAN+rVV10 potentials and edges of a bulk crystal in our DFT code, 2 runs (10 to 11 atoms): 6 s each on 16 vCPUs (AMD EPYC).", "HSE06 band edges of a bulk crystal in our DFT code, 2 runs (10 to 11 atoms): 8 to 9 s each on 16 vCPUs (AMD EPYC).", "r²SCAN+rVV10 relaxation of a slab in our DFT code, 7 runs (66 to 146 atoms): 64 to 709 s each on 16 vCPUs (AMD EPYC, Intel Xeon).", "r²SCAN+rVV10 single point of a slab in our DFT code, 7 runs (66 to 146 atoms): 48 to 406 s each on 16 vCPUs (Intel Xeon)."]}